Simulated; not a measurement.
{"series": "Local modes of Si_Ga–v_Ga in zinc-blende GaP, by charge", "what_changes": "the charge", "about": "These values are gathered from the members' own records, and the series may have further members that aren't given here. A pair of members is compared in the methods that have both. The methods disagree on it if two put it in opposite orders, each by more than any stated margin, and it's otherwise too close to tell if one is within that margin. Signs are counted likewise. A percentage is null where the mean size is within the margin. Agreement between methods doesn't show that they're right.", "quantities": [{"quantity": "the harmonic wavenumber of the highest local vibrational mode of the defect's light atoms and their neighbours, in cm⁻¹", "methods_and_checks": ["Plane-wave PAW DFT in VASP, by finite displacements, in cells of 64 to 224 sites. Each method relaxes the defect itself, on one fixed lattice. A mode counts as local only outside the host's phonon bands, so a defect with none may still vibrate faster than one whose mode lies in a gap between them. Another method's value is for the mode that is highest in r²SCAN, though it may not be that method's own highest. It's r²SCAN's value times their ratio, which may be from a smaller cell or fewer k-points. A small v is a vacancy. For modes of heavier atoms, r²SCAN passed a check against 45 measured lines in semiconductors, with none in an oxide. It found no mode for one. Its harmonic values of the rest were 2.0% off on average and 9% at worst, and its changes between defects in one host were 8% off, with the right sign in 269 of the 270 that were over 3%. HSE06 was about 2% off, and PBEsol and RPBE 3 to 4% too low."], "members": [{"member": "-2", "note": "In r²SCAN it lies 20% above the host's phonon bands. The light atom with the largest share is Si (59%), which is nearest to P at 2.23 Å and P at 2.30 Å.", "r²SCAN": 475.0, "HSE06": 486.0, "PBEsol": 462.0, "RPBE": 473.0}, {"member": "0", "note": "In r²SCAN it lies 16% above the host's phonon bands. The light atom with the largest share is Si (58%), which is nearest to P at 2.24 Å and P at 2.30 Å. Its spin is undecided. A small gap between its levels may soften it.", "r²SCAN": 462.0, "HSE06": 474.0, "PBEsol": 443.0, "RPBE": 453.0}], "agreement": {"margin": 10.0, "all methods": {"on_each_member's_sign": {"agree": 2, "disagree": 0}, "on_each_pair's_order": {"agree": 1, "disagree": 0}}, "HSE06 against r²SCAN": {"on_each_member's_sign": {"agree": 2, "disagree": 0}, "on_each_pair's_order": {"agree": 1, "disagree": 0}, "mean_difference": 11.5, "mean_absolute_difference_as_percent_of_the_mean_size": 2.5, "mean_absolute_difference_in_changes_between_members_as_percent_of_their_mean_size": 7.7}, "PBEsol against r²SCAN": {"on_each_member's_sign": {"agree": 2, "disagree": 0}, "on_each_pair's_order": {"agree": 1, "disagree": 0}, "mean_difference": -16.0, "mean_absolute_difference_as_percent_of_the_mean_size": 3.4, "mean_absolute_difference_in_changes_between_members_as_percent_of_their_mean_size": 46.2}, "RPBE against r²SCAN": {"on_each_member's_sign": {"agree": 2, "disagree": 0}, "on_each_pair's_order": {"agree": 1, "disagree": 0}, "mean_difference": -5.5, "mean_absolute_difference_as_percent_of_the_mean_size": 1.2, "mean_absolute_difference_in_changes_between_members_as_percent_of_their_mean_size": 53.8}}}]}